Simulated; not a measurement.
{"series": "Wet etching by HF with H₃PO₄, with 3 further water molecules: Si(OSiH₃)–OSiH₃, with OH or F on the centre", "what_changes": "the number of F groups on the centre", "about": "These values are gathered from the members' own records, and the series may have further members that aren't given here. A pair of members is compared in the methods that have both. The methods disagree on it if two put it in opposite orders, each by more than any stated margin, and it's otherwise too close to tell if one is within that margin. Signs are counted likewise. A percentage is null where the mean size is within the margin. Agreement between methods doesn't show that they're right.", "quantities": [{"quantity": "the free-energy barrier at 25 °C, in kJ/mol, as the largest rise from the separate reactants, their complex or an intermediate", "methods_and_checks": ["Each cluster is a free molecule, whose name gives the bond that breaks after a dash, or as atoms 1 and 2 of its SMILES, and one step's rate isn't a film's etch rate. The functionals' values are def2-TZVPD single points by PySCF 2.15.1, in SMD water unless another continuum is named, on B3LYP-D4's structures, which a learned potential proposed, and with B3LYP-D4's vibrations. Any CCSD(T) is Psi4 1.11's DLPNO, with MP2's correction to the basis limit and ωB97M-V's solvation. The separate reactants are the cluster alone, and the etchant with its waters, each at 1 mol/L but for water, which is pure. Every method's barrier is along the path whose top is the lowest found by ωB97M-V, though it may start from a minimum beside that path, and every method's highest free energy is on that same path, which needn't be the lowest by the other methods. These calculations missed their check against measurements. ωB97M-V's barriers are 13 kJ/mol (17%) off on average for molecules in water, and order 49 of 53 clearly different pairs rightly, but its differences are about as far off as the measured ones are large. Against films' etch rates it's 27 kJ/mol (30%) off for Si, Ge and their compounds, and 44 (54%) too low for metals' oxides. It orders only 24 of 35 clear pairs of films rightly, and wrongly makes nitride faster than silica in dilute HF, and Ge slower than Si in H₂O₂.", "The etchant's parts start together, and the cost of bringing them together from a dilute bath is left out."], "members": [{"member": "Si(OSiH₃)(OH)₂–OSiH₃", "note": "Associative. Its zero leaves out the coming together of HF and H₃PO₄ from a dilute bath, whose free energy is +3 kJ/mol by ωB97M-V at 1 mol/L, from three waters round each.", "ωB97M-V": 60.5, "PBE0-D3(BJ)": 64.3, "r²SCAN-D4": 53.4, "LC-ωPBE-D3(BJ)": 63.0, "ωB97M-V in C-PCM": 67.4}, {"member": "Si(OSiH₃)(OH)F–OSiH₃", "note": "Associative. Its zero leaves out the coming together of HF and H₃PO₄ from a dilute bath, whose free energy is +3 kJ/mol by ωB97M-V at 1 mol/L, from three waters round each. Its record lists a doubt.", "ωB97M-V": 37.8, "PBE0-D3(BJ)": 41.8, "r²SCAN-D4": 34.8, "LC-ωPBE-D3(BJ)": 40.1}, {"member": "Si(OSiH₃)F₂–OSiH₃", "note": "Associative. Its zero leaves out the coming together of HF and H₃PO₄ from a dilute bath, whose free energy is +3 kJ/mol by ωB97M-V at 1 mol/L, from three waters round each.", "ωB97M-V": 53.3, "PBE0-D3(BJ)": 57.3, "r²SCAN-D4": 47.2, "LC-ωPBE-D3(BJ)": 57.3, "ωB97M-V in C-PCM": 67.4}]}, {"quantity": "the path's highest free energy above the separate reactants at 25 °C, in kJ/mol", "methods_and_checks": ["Each cluster is a free molecule, whose name gives the bond that breaks after a dash, or as atoms 1 and 2 of its SMILES, and one step's rate isn't a film's etch rate. The functionals' values are def2-TZVPD single points by PySCF 2.15.1, in SMD water unless another continuum is named, on B3LYP-D4's structures, which a learned potential proposed, and with B3LYP-D4's vibrations. Any CCSD(T) is Psi4 1.11's DLPNO, with MP2's correction to the basis limit and ωB97M-V's solvation. The separate reactants are the cluster alone, and the etchant with its waters, each at 1 mol/L but for water, which is pure. Every method's barrier is along the path whose top is the lowest found by ωB97M-V, though it may start from a minimum beside that path, and every method's highest free energy is on that same path, which needn't be the lowest by the other methods. These calculations missed their check against measurements. ωB97M-V's barriers are 13 kJ/mol (17%) off on average for molecules in water, and order 49 of 53 clearly different pairs rightly, but its differences are about as far off as the measured ones are large. Against films' etch rates it's 27 kJ/mol (30%) off for Si, Ge and their compounds, and 44 (54%) too low for metals' oxides. It orders only 24 of 35 clear pairs of films rightly, and wrongly makes nitride faster than silica in dilute HF, and Ge slower than Si in H₂O₂.", "The etchant's parts start together, and the cost of bringing them together from a dilute bath is left out."], "members": [{"member": "Si(OSiH₃)(OH)₂–OSiH₃", "ωB97M-V": 60.5, "PBE0-D3(BJ)": 64.3, "r²SCAN-D4": 53.4, "LC-ωPBE-D3(BJ)": 63.0, "ωB97M-V in C-PCM": 67.4}, {"member": "Si(OSiH₃)(OH)F–OSiH₃", "ωB97M-V": 37.8, "PBE0-D3(BJ)": 41.8, "r²SCAN-D4": 34.8, "LC-ωPBE-D3(BJ)": 40.1}, {"member": "Si(OSiH₃)F₂–OSiH₃", "ωB97M-V": 53.3, "PBE0-D3(BJ)": 57.3, "r²SCAN-D4": 47.2, "LC-ωPBE-D3(BJ)": 57.3, "ωB97M-V in C-PCM": 67.4}]}]}